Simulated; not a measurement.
{"formula": "Sr3LuRhO6", "space_group": "R-3c", "property": "orbital make-up of the electronic states", "method": {"name": "r²SCAN, with Löwdin's projections of the states", "program": "our DFT code", "known_error": "In our tests on 61 crystals, our DFT code and VASP agreed within 0.05 eV on a centre and 1 point on a share nine times in ten, but another choice of orbitals often changes a share by 10 to 60% of itself, and typically moves a centre by 0.1 eV, or by 0.3 for an early metal's d and 0.7 for a metal's p."}, "notes": ["Our DFT code projects the states on free atoms' orbitals, made orthogonal by Löwdin's method, and our own script averages over energy, so counts and shares are approximate.", "A shell's centre is the mean energy of the middle 80% of its filled states, over all its element's atoms, and its marks are the means around their 10% and 90% points. Its count includes its share of the bonds, so a formally empty shell has one too.", "What a shell has below the lowest energy that is counted, as in the 2s bands of N, O and F, is left out, so its count can be short.", "Energies are from the valence-band top, and states are counted down to −12 eV. A shell may have gaps between its marks, so its centre is a mean and needn't be a level. Weight in a distant band can pull a mark far out, and the centre too.", "The shares of the highest filled and the lowest empty state are means over any states that are degenerate with them. Those within 0.3 eV can differ, since a flatter band nearby can outweigh that state.", "The rest of the states lies in shells that aren't named, such as most elements' outer s, or in no orbital, as between the atoms. Most metals' empty p shells aren't projected on, so their neighbours' counts and shares take in part of that weight.", "The empty d shell of Sr is projected on for the shares, and not for the counts.", "The d shells of Sr and Lu are wide enough to take in part of the neighbours' states, so their weight in the filled states can be too high.", "r²SCAN puts Lu's filled 4f levels too high, so their centre is too shallow, and their share of the highest filled states can be too high.", "These states are calculated without spin–orbit coupling, which would split Lu 4f.", "The remaining notes are on the crystal's structure and ground state.", "In our tests on compounds of Rh, Ir, Pd, Pt or Au with oxygen or a halogen, the gap in r²SCAN was typically 30 to 50% narrower than HSE06's, which may itself be too wide."], "structure": {"cell": {"a": 9.742, "c": 11.246}, "sites": [["Sr", "18e", 0.3694, 0, 0.25], ["Lu", "6a", 0, 0, 0.25], ["Rh", "6b", 0, 0, 0], ["O", "36f", 0.0214, 0.1768, 0.3853]], "relaxed_in": "r²SCAN", "starting_structure": "a guess, made by putting other elements into another crystal's structure, and relaxing or resizing it with learned potentials"}, "values": {"filled_shells": {"Lu 5d": {"electrons_per_atom": 1.3, "centre_eV": -3.55, "lower_mark_eV": -5.0, "upper_mark_eV": -1.5}, "Lu 4f": {"electrons_per_atom": 14.0, "centre_eV": -2.81, "lower_mark_eV": -3.3, "upper_mark_eV": -2.1}, "Rh 4d": {"electrons_per_atom": 7.3, "centre_eV": -2.45, "lower_mark_eV": -5.0, "upper_mark_eV": -0.2}, "O 2p": {"electrons_per_atom": 5.1, "centre_eV": -3.08, "lower_mark_eV": -4.8, "upper_mark_eV": -1.4}}, "shares_within_0.3_eV_of_the_valence_band_top_percent": {"Rh 4d": 58, "O 2p": 36, "Sr 4d": 2, "Lu 5d": 1, "Lu 4f": 1, "the rest": 2}, "shares_within_0.3_eV_of_the_conduction_band_bottom_percent": {"Rh 4d": 53, "O 2p": 32, "Sr 4d": 6, "Lu 5d": 1, "the rest": 8}, "shares_of_the_highest_filled_state_percent": {"Rh 4d": 49, "O 2p": 46, "Lu 4f": 3, "Sr 4d": 1, "the rest": 1}, "shares_of_the_lowest_empty_state_percent": {"Rh 4d": 52, "O 2p": 28, "Sr 4d": 9, "Lu 5d": 3, "the rest": 8}}, "ground_state": {"method": "r²SCAN", "program": "our DFT code", "energy_above_hull_meV_per_atom": 0, "magnetic_order": "none"}, "run_times": {"this_property": ["Our DFT code, r²SCAN single point with density of states, 2 runs (22 atoms, 4×4×4 k-mesh, 9×9×9 k-mesh for the density of states): 39 to 56 s each on 16 vCPUs (Intel Xeon).", "Of these, the runs added for the analysis of the shells (methods run: r²SCAN) used 10 vCPU-minutes.", "Of these, the runs added for the analysis of the band edges (methods run: r²SCAN) used 15 vCPU-minutes.", "A calculation may also rest on runs that weren't added for it."]}}